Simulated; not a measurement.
{"material": "Fm-3m Cs₂TeBr₆(100) on Fd-3m MgSc₂S₄(100)", "family": "junctions of semiconductors and insulators", "design": {"substrate": "MgSc2S4", "film": "Cs2TeBr6", "fit": 1}, "method": "One abrupt interface between two stoichiometric slabs in vacuum, at 0 K, with the film strained to the substrate. Indices are on the axes of each space group's standard setting. Each crystal was relaxed beforehand in r²SCAN+rVV10 in VASP. The learned potential PET-MAD ranked its faces and endings, and with D3 chose the arrangement, and but for magnetic metals and some other magnets set the film's thinning and inner displacements and each slab's far face, which DFT holds as they are. r²SCAN+rVV10 in our DFT code (PAW, 480 eV, dipole correction) relaxed up to 6 Å on each side of the interface, and the same atoms of each slab alone, for up to three pairs of endings. The values are those of the pair with the highest work of separation less the cost of its two cuts, which is the potential's less what the bare slabs gain in DFT. Band edges are those of the unstrained bulk crystals in HSE06, plus any spin–orbit shift from r²SCAN in VASP, lined up by the atoms' potentials in each slab's middle, and followed to the interface along any field there.", "check_against_measurements": {"summary": "The valence offsets were compared with published measurements on 103 pairs, whatever face was measured, and the conduction offsets on 40, many of them derived from measured gaps. They were 0.91 and 0.93 eV off (root mean square). Half of the valence offsets were within 0.38 eV, but 19 missed by over 1 eV, and the worst by 3.9 eV. Sorted afterwards, those with a face that is said to be made neutral by a partly filled plane, or with a warning of a field, did no better than predicting no change, and those with a gap of over 6 eV were about 1.2 eV off. The work and the dipole are unchecked. About a fifth of the library was added after this comparison: most of its magnets, ordered alloys and semimetals, every crystal of over 24 atoms, and those with Pr, Nd or a noble gas.", "properties": {"valence offset": {"bar": "missed, with a mean error in a change of 0.92 eV, against a bar of 0.35 and 1.76 for predicting no change", "least_change_taken_as_resolved": "0.95 eV"}, "conduction offset": {"bar": "missed, with a mean error in a change of 0.70 eV, against a bar of 0.35 and 1.42 for predicting no change", "least_change_taken_as_resolved": "0.95 eV"}}}, "known_limit": "Our DFT code often warns that a k-mesh, which is shifted off Γ, lacks the crystal's symmetry. For 107 bulk crystals with that warning, the HSE06 gaps were within 0.1 eV of VASP's. Its effect on the slabs is untested.", "warnings": ["Nothing tests how far the two crystals would react in time, or whether this interface could be grown. Other faces, endings or oxygen contents can give very different values."], "caution": "Some of these results are doubtful; see the notes after them.", "substrate": {"formula": "MgSc2S4", "space_group": "Fd-3m", "lattice_lengths_A": [10.634, 10.634, 10.634], "face": "(100)", "cells_in_the_ending": 1, "outer_planes_before_relaxing": "ScS₂, Mg at 1.4 Å, Sc₂S₄ at 2.7 Å (the cut goes through a plane of Sc₂S₄, and leaves it partly filled, with ScS₂)", "on_the_relaxed_bare_face": "each element's outermost atom lies at a depth of 0.0 Å for S, 1.3 Å for Sc and 1.5 Å for Mg", "hse06_gap_eV": 2.61, "r2scan_rvv10_gap_without_spin_orbit_coupling_eV": 1.96, "spin_orbit_coupling_included": false, "bare_ionisation_energy_eV": 7.74, "bare_electron_affinity_eV": 5.13}, "film": {"formula": "Cs2TeBr6", "space_group": "Fm-3m", "lattice_lengths_A": [10.878, 10.878, 10.878], "face": "(100)", "cells_in_the_ending": 1, "outer_planes_before_relaxing": "CsBr, TeBr₄ at 2.7 Å (the cut goes through a plane of Cs₂Br₂, and leaves it partly filled, with CsBr)", "on_the_relaxed_bare_face": "each element's outermost atom lies at a depth of 0.0 Å for Br, 0.4 Å for Cs and 2.8 Å for Te", "note": "The lattice lengths are the unstrained crystal's, and the bare levels the strained film's.", "hse06_gap_eV": 2.44, "r2scan_rvv10_gap_without_spin_orbit_coupling_eV": 2.11, "spin_orbit_coupling_included": true, "bare_ionisation_energy_eV": 5.41, "bare_electron_affinity_eV": 2.97}, "fit": "1 cell of Cs₂TeBr₆(100) on 1 of MgSc₂S₄(100), with [01-1] along [011], in 56.5 Å² and 85 atoms; the film is strained by −2.2% and −2.2% in the plane and +1.9% along its normal", "values": {"valence_offset_eV": 0.1, "conduction_offset_eV": -0.07, "work_of_separation_J_per_m2": 0.79, "shortest_distance_across_A": 2.53, "interface_dipole_eV": -2.23, "alignment": "between types I and II, as the two conduction edges are nearly level"}, "standard_errors": {}, "definitions": {"valence_offset_eV": "The film's valence edge less the substrate's.", "conduction_offset_eV": "The film's conduction edge less the substrate's.", "work_of_separation_J_per_m2": "The energy to part the interface into two relaxed slabs, with the film still strained.", "shortest_distance_across_A": "The shortest distance between an atom of the substrate and one of the film.", "interface_dipole_eV": "How far joining raises the film's levels against the substrate's, from where a common vacuum level puts them."}, "search": ["the learned potential PET-MAD, with D3's dispersion, relaxed 32 placings, and has a work of separation of 0.76 J/m² for this one", "MgSc₂S₄ ends, before relaxing and in one cell of its face, in ScS₂, Mg at 1.4 Å, Sc₂S₄ at 2.7 Å (the cut goes through a plane of Sc₂S₄, and leaves it partly filled, with ScS₂)", "Cs₂TeBr₆ ends, before relaxing and in one cell of its face, in CsBr, TeBr₄ at 2.7 Å (the cut goes through a plane of Cs₂Br₂, and leaves it partly filled, with CsBr)"], "other_endings": [], "bonding": "shortest distance across 2.53 Å (Br–Mg, the film's atom first); contacts within 1.17 times their covalent radii and 0.7 Å of both atoms' shortest: Br–Mg 1.8 per nm² at 2.53 Å, Br–Sc 3.5 per nm² at 2.53–2.75 Å, Te–S 1.8 per nm² at 2.60 Å, Cs–S 5.3 per nm² at 3.56–3.96 Å, Cs–Sc 1.8 per nm² at 3.73 Å", "structure": {"cell_A": [[7.52, 0.0, 0.0], [0.0, 7.52, 0.0], [0.0, 0.0, 56.0]], "symbols": "S Sc S Mg S S Sc Sc S S Mg S S Sc Sc S S Mg S S Sc Sc S S Mg S S Sc Sc S S Mg S S Sc Sc S S Mg S S Sc Sc S S Mg S Sc S Cs Br Te Br Br Br Br Br Cs Cs Br Te Br Br Br Br Br Cs Cs Br Te Br Br Br Br Br Cs Cs Br Te Br Br Br Br Br Cs", "substrate_atoms": 49, "positions_from_the_learned_potential_A": [[5.63, 0.38, 7.24], [3.73, 0.36, 8.53], [1.78, 1.71, 7.97], [7.42, 0.27, 8.75], [3.67, 5.58, 9.91], [3.92, 1.96, 10.48], [1.82, 3.39, 10.01], [5.59, 3.92, 10.47], [7.28, 2.04, 10.48], [0.04, 5.49, 10.16], [3.81, 7.32, 11.73], [5.8, 3.9, 12.93], [1.83, 3.77, 12.7], [0.12, 5.68, 12.84], [0.02, 1.95, 12.95], [1.79, 0.05, 13.0], [5.83, 7.51, 13.02], [3.76, 3.76, 14.24], [-0.0, 1.77, 15.49], [-0.0, 5.75, 15.49], [5.64, -0.0, 15.57], [1.88, -0.0, 15.57], [3.76, 5.75, 15.65], [3.76, 1.77, 15.65], [-0.0, 3.76, 16.9], [1.99, -0.0, 18.15], [5.53, -0.0, 18.15], [3.76, 1.88, 18.23], [3.76, 5.64, 18.23], [5.53, 3.76, 18.3], [1.99, 3.76, 18.3], [0.0, 0.0, 19.56], [3.76, 5.59, 20.82], [3.76, 2.03, 20.8], [1.89, 3.84, 20.88], [5.61, 3.84, 20.89], [7.52, 2.08, 20.75], [7.52, 5.57, 21.02], [3.85, 0.06, 22.28], [5.78, 3.65, 23.49], [1.7, 3.67, 23.43], [7.48, 5.66, 23.71], [7.51, 1.76, 23.15], [1.82, 0.03, 23.72], [5.81, 0.07, 23.69], [3.68, 3.49, 24.8], [0.22, 5.64, 26.14], [2.16, 6.98, 26.19], [3.28, 1.77, 26.52], [3.33, 5.63, 48.36], [7.09, 5.64, 48.76], [7.09, 5.64, 46.01], [1.48, 0.03, 45.94], [5.19, 3.72, 45.94], [5.18, 0.02, 45.94], [1.48, 3.73, 45.94], [7.09, 5.64, 43.29], [7.09, 1.88, 43.18], [3.33, 5.63, 43.15], [3.33, 1.88, 43.11], [3.33, 1.88, 40.39], [5.22, 3.8, 40.39], [1.43, 7.48, 40.39], [1.41, 3.77, 40.39], [5.25, 7.5, 40.39], [3.33, 1.88, 37.66], [3.33, 5.64, 37.62], [7.09, 1.88, 37.62], [7.09, 5.64, 37.57], [7.09, 5.64, 34.85], [1.46, 0.04, 34.85], [5.19, 3.72, 34.85], [5.17, 0.01, 34.85], [1.49, 3.74, 34.85], [7.1, 5.66, 32.1], [7.05, 1.89, 32.13], [3.33, 5.59, 32.1], [3.28, 1.75, 31.91], [3.41, 1.92, 29.11], [5.18, 3.86, 29.39], [1.6, 7.32, 28.85], [1.4, 3.7, 29.36], [5.42, 0.1, 29.25], [4.18, 5.45, 26.29], [6.96, 2.24, 26.8]], "relaxed_positions_A": [[5.63, 0.38, 7.24], [3.73, 0.36, 8.53], [1.78, 1.71, 7.97], [7.42, 0.27, 8.75], [3.67, 5.58, 9.91], [3.92, 1.96, 10.48], [1.82, 3.39, 10.01], [5.59, 3.92, 10.47], [7.28, 2.04, 10.48], [0.04, 5.49, 10.16], [3.81, 7.32, 11.73], [5.8, 3.9, 12.93], [1.83, 3.77, 12.7], [0.12, 5.68, 12.84], [0.02, 1.95, 12.95], [1.79, 0.05, 13.0], [5.83, 7.51, 13.02], [3.76, 3.76, 14.24], [0.0, 1.77, 15.49], [0.0, 5.75, 15.49], [5.64, 0.0, 15.57], [1.88, 0.0, 15.57], [3.76, 5.75, 15.65], [3.76, 1.77, 15.65], [0.0, 3.76, 16.9], [1.99, 0.0, 18.15], [5.53, 0.0, 18.15], [3.76, 1.88, 18.23], [3.76, 5.64, 18.23], [5.53, 3.76, 18.3], [1.99, 3.76, 18.3], [0.0, 0.0, 19.56], [3.76, 5.6, 20.83], [3.76, 2.04, 20.81], [1.9, 3.85, 20.88], [5.61, 3.85, 20.89], [7.52, 2.08, 20.76], [7.52, 5.57, 21.03], [3.85, 0.07, 22.29], [5.78, 3.65, 23.5], [1.7, 3.67, 23.44], [7.48, 5.67, 23.74], [7.51, 1.77, 23.16], [1.82, 0.03, 23.74], [5.82, 0.07, 23.69], [3.67, 3.49, 24.82], [0.24, 5.62, 26.15], [2.18, 6.97, 26.22], [3.27, 1.77, 26.54], [3.34, 5.63, 48.34], [7.1, 5.64, 48.74], [7.1, 5.64, 45.99], [1.48, 0.03, 45.92], [5.2, 3.72, 45.92], [5.18, 0.02, 45.92], [1.49, 3.73, 45.91], [7.1, 5.64, 43.27], [7.1, 1.88, 43.16], [3.34, 5.63, 43.13], [3.34, 1.88, 43.09], [3.33, 1.88, 40.37], [5.23, 3.8, 40.36], [1.44, 7.48, 40.37], [1.41, 3.77, 40.37], [5.26, 7.5, 40.37], [3.33, 1.88, 37.64], [3.33, 5.64, 37.6], [7.09, 1.88, 37.6], [7.09, 5.64, 37.55], [7.09, 5.64, 34.82], [1.47, 0.04, 34.82], [5.2, 3.72, 34.83], [5.17, 0.02, 34.83], [1.5, 3.74, 34.82], [7.11, 5.66, 32.09], [7.06, 1.89, 32.1], [3.33, 5.6, 32.07], [3.28, 1.76, 31.93], [3.41, 1.93, 29.13], [5.21, 3.86, 29.38], [1.57, 7.33, 28.88], [1.41, 3.73, 29.34], [5.4, 0.08, 29.24], [4.2, 5.46, 26.31], [6.96, 2.22, 26.82]], "largest_force_eV_per_A": 0.019}, "notes_on_the_results": {"warnings": ["MgSc₂S₄'s bare levels, and so the dipole, are those of its partly filled plane, and may be far from a real surface's. So may the line-up, where the crystals hardly bond.", "Cs₂TeBr₆'s bare levels, and so the dipole, are those of its partly filled plane, and may be far from a real surface's. So may the line-up, where the crystals hardly bond.", "The joined cell has rearranged, moving an atom of Br in Cs₂TeBr₆ by 3.7 Å, and another search could end elsewhere.", "The crystals have begun to react or mix, and the values include that. These atoms have lost at least half of their shortest bonds to their own crystal, and are bonded to the other: 1 Br of Cs₂TeBr₆ (from Te to Mg).", "Alone, the slab of MgSc₂S₄ has rearranged, moving an atom of S by 2.0 Å. Its bare levels are that slab's, and the work is measured against it."]}, "run_times": ["structure search with the learned potential PET-MAD and D3 (85 atoms): 279 s on 16 vCPUs (AMD EPYC).", "r²SCAN+rVV10 potentials and edges of a bulk crystal in our DFT code, 2 runs (9 to 14 atoms): 5 to 10 s each on 16 vCPUs (AMD EPYC).", "HSE06 band edges of a bulk crystal in our DFT code, 2 runs (9 to 14 atoms): 12 to 14 s each on 16 vCPUs (AMD EPYC).", "r²SCAN+rVV10 relaxation of a slab in our DFT code, 3 runs (36 to 85 atoms): 58 to 343 s each on 16 vCPUs (Intel Xeon).", "r²SCAN+rVV10 single point of a slab in our DFT code, 3 runs (36 to 85 atoms): 33 to 109 s each on 16 vCPUs (Intel Xeon)."]}